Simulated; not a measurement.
{"formula": "MgPdTi6S12", "space_group": "C2/m", "property": "orbital make-up of the electronic states", "method": {"name": "r²SCAN, with Löwdin's projections of the states", "program": "our DFT code", "known_error": "In our tests on 61 crystals, our DFT code and VASP agreed within 0.05 eV on a centre and 1 point on a share nine times in ten, but another choice of orbitals often changes a share by 10 to 60% of itself, and typically moves a centre by 0.1 eV, or by 0.3 for an early metal's d and 0.7 for a metal's p."}, "notes": ["Our DFT code projects the states on free atoms' orbitals, made orthogonal by Löwdin's method, and our own script averages over energy, so counts and shares are approximate.", "A shell's centre is the mean energy of the middle 80% of its filled states, over all its element's atoms, and its marks are the means around their 10% and 90% points. Its count includes its share of the bonds, so a formally empty shell has one too.", "Energies are from the Fermi level, and states are counted down to −12 eV, or −17 for Ti 3d and S 3p. A shell may have gaps between its marks, so its centre is a mean and needn't be a level. Weight in a distant band can pull a mark far out, and the centre too.", "Densities of states are of both spins, and are converged to about 5%, except beside narrow peaks and in dips. Those at the Fermi level are averaged over about 0.1 eV, so beside a steep edge they take in its tail.", "The rest of the states lies in shells that aren't named, such as most elements' outer s, or in no orbital, as between the atoms. Most metals' empty p shells aren't projected on, so their neighbours' counts and shares take in part of that weight."], "values": {"filled_shells": {"Pd 4d": {"electrons_per_atom": 9.0, "centre_eV": -2.86, "lower_mark_eV": -5.3, "upper_mark_eV": -0.9}, "Ti 3d": {"electrons_per_atom": 2.7, "centre_eV": -3.55, "lower_mark_eV": null, "upper_mark_eV": -0.5}, "S 3p": {"electrons_per_atom": 4.7, "centre_eV": -3.94, "lower_mark_eV": -5.8, "upper_mark_eV": -2.0}}, "states_at_the_fermi_level_per_eV_per_atom": 0.47, "mean_states_per_eV_per_atom_in_ranges_from_the_fermi_level": {"−1.5 to 0 eV": 0.23, "−0.3 to 0 eV": 0.29, "0 to 0.3 eV": 0.6, "0 to 1.5 eV": 0.93}, "shares_at_the_fermi_level_percent": {"Ti 3d": 74, "S 3p": 16, "Pd 4d": 5, "the rest": 6}, "states_at_the_fermi_level_per_eV_per_atom_of_its_element": {"Pd 4d": 0.44, "Ti 3d": 1.16, "S 3p": 0.12}}, "structure": {"cell": {"a": 13.51, "b": 10.269, "c": 5.938, "beta": 115.98}, "sites": [["Mg", "2a", 0, 0, 0], ["Pd", "2d", 0, 0.5, 0.5], ["Ti", "4i", 0.26, 0, 0.2549], ["Ti", "8j", 0.2467, 0.3337, 0.2539], ["S", "4i", 0.135, 0, 0.4641], ["S", "4i", 0.3709, 0, 0.0285], ["S", "8j", 0.1294, 0.3294, 0.4623], ["S", "8j", 0.1352, 0.1649, 0.967]], "relaxed_in": "r²SCAN", "starting_structure": "a guess, made by putting other elements into another crystal's structure, and relaxing or resizing it with learned potentials"}, "ground_state": {"method": "r²SCAN", "program": "our DFT code", "energy_above_hull_meV_per_atom": 5, "magnetic_order": "none"}, "notes_on_the_results": {"notes": ["Part of Ti 3d lies far down, among the s bands, which pull its lower mark down to −8.4 eV, so that isn't given as a value.", "Within 1.5 eV of the Fermi level the density of states, per eV and atom and averaged over about 0.1 eV, is highest (1.57) at +1.30 eV. Within 1.5 eV of the Fermi level it is lowest (0.11) at −1.25 eV."]}, "run_times": {"this_property": ["Our DFT code, r²SCAN single point with density of states (20 atoms, 175 k-points, 972-point k-mesh for the density of states): 76 s on 16 vCPUs (AMD EPYC)."]}}